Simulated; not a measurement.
{"material": "P6/mmm ThNi₂(10-11) on R-3c Ga₂O₃(01-12)", "family": "metals on semiconductors and insulators", "design": {"substrate": "Ga2O3 R-3c", "film": "ThNi2", "fit": 1}, "method": "One abrupt interface between two stoichiometric slabs in vacuum, at 0 K, with the film strained to the substrate. Indices are on the axes of each space group's standard setting. Each crystal was relaxed beforehand in r²SCAN+rVV10 in VASP. The learned potential PET-MAD ranked its faces and endings, and with D3 chose the arrangement, and but for magnetic metals and some other magnets set the film's thinning and inner displacements and each slab's far face, which DFT holds as they are. r²SCAN+rVV10 in our DFT code (PAW, 480 eV, dipole correction) relaxed up to 6 Å on each side of the interface, and the same atoms of each slab alone, for up to three pairs of endings. The values are those of the pair with the highest work of separation less the cost of its two cuts, which is the potential's less what the bare slabs gain in DFT. Band edges are those of the unstrained bulk crystals in HSE06, plus any spin–orbit shift from r²SCAN in VASP, lined up by the atoms' potentials in each slab's middle, and followed to the interface along any field there.", "check_against_measurements": {"summary": "The barriers were compared with published measurements on 249 pairs, whatever face was measured and with a pair's two barriers related by its measured gap, and were 0.45 eV off for electrons and 0.53 for holes (root mean square), with the largest misses on wide gaps. Their differences between two substrates under one metal beat predicting none, though for electrons only narrowly without the gaps of over 5 eV, but those between two metals on one substrate didn't: they were 0.44 eV off against 0.38, though 70% of those measured at 0.2 eV or more had the right sign. The works were compared with those of 62 pairs, mostly from liquid drops on ceramics or glass and then raised by 28% (the median by which the solid metals' calculated surface energies exceed their liquids' measured surface tensions), and were 0.76 J/m² too high on average, most of all on nitrides, SiC and diamond, and their differences were worse than predicting none (1.04 against 0.54 J/m²). The dipole is unchecked. Where two metals' barriers were calculated to differ by 0.65 eV or more, the measured difference was typically a third of that, so a ranking of metals is the calculation's, and may not hold in real contacts. The 25 electron barriers that were calculated at 0.6 eV or less, with 1.5 eV or more for holes, were 0.5 eV too low on average. About a fifth of the library was added after this comparison: most of its magnets, ordered alloys and semimetals, every crystal of over 24 atoms, and those with Pr, Nd or a noble gas. Eleven electron barriers with those metals, seven of them Cr's, were then 0.77 eV off, or 0.43 without Cr on BN, which was 2.2 eV too low. Three more were stopped unfinished.", "properties": {"electron barrier": {"bar": "missed, with an error in a change of substrate of 0.63 eV, against a bar of 0.40 and 1.31 for predicting no change", "least_change_taken_as_resolved": "0.65 eV"}, "hole barrier": {"bar": "missed, with an error in a change of substrate of 0.80 eV, against a bar of 0.40 and 1.71 for predicting no change", "least_change_taken_as_resolved": "0.8 eV"}}, "failed": {"a barrier's change between two metals on one substrate": "an error of 0.44 eV, against a bar of 0.40 and 0.38 for predicting no change", "work of separation": "an error in a change of 1.04 J/m², against a bar of 0.45 and 0.54 for predicting no change"}}, "known_limit": "Against measurements of liquid metals on crystals with a gap, this method's works of separation did worse than predicting no change. They are those of ideal, clean faces, and can be many times the measured ones, above all on diamond, SiC and nitrides. Our DFT code often warns that a k-mesh, which is shifted off Γ, lacks the crystal's symmetry. For 107 bulk crystals with that warning, the HSE06 gaps were within 0.1 eV of VASP's. Its effect on the slabs is untested.", "warnings": ["Nothing tests how far the two crystals would react in time, or whether this interface could be grown. Other faces, endings or oxygen contents can give very different values."], "caution": "Some of these results are doubtful; see the notes after them.", "substrate": {"formula": "Ga2O3", "space_group": "R-3c", "lattice_lengths_A": [4.985, 4.985, 13.421], "face": "(01-12)", "cells_in_the_ending": 1, "outer_planes_before_relaxing": "O₂, Ga₂ at 0.3 Å, O₂ at 1.1 Å, Ga₂ at 1.9 Å", "on_the_relaxed_bare_face": "each element's outermost atom lies at a depth of 0.0 Å for O and 0.4 Å for Ga", "hse06_gap_eV": 4.63, "r2scan_rvv10_gap_without_spin_orbit_coupling_eV": 3.53, "spin_orbit_coupling_included": true, "bare_ionisation_energy_eV": 8.14, "bare_electron_affinity_eV": 3.51}, "film": {"formula": "ThNi2", "space_group": "P6/mmm", "lattice_lengths_A": [4.066, 4.066, 3.759], "face": "(10-11)", "cells_in_the_ending": 1, "outer_planes_before_relaxing": "Ni, Th at 0.4 Å, Ni at 0.9 Å, Ni at 2.6 Å", "on_the_relaxed_bare_face": "each element's outermost atom lies at a depth of 0.0 Å for Th and 0.1 Å for Ni", "note": "The lattice lengths are the unstrained crystal's, and the bare levels the strained film's.", "bare_work_function_eV": 3.26}, "fit": "4 cells of ThNi₂(10-11) on 3 of Ga₂O₃(01-12), with [11-2-3] along [01-1-1], in 79.6 Å² and 210 atoms; the film is strained by −0.5% and −4.5% in the plane and +4.2% along its normal", "values": {"electron_barrier_eV": 0.35, "hole_barrier_eV": 4.28, "work_of_separation_J_per_m2": 2.68, "shortest_distance_across_A": 1.96, "interface_dipole_eV": -0.6}, "standard_errors": {"electron_barrier_eV": 0.2, "hole_barrier_eV": 0.2, "interface_dipole_eV": 0.2}, "definitions": {"electron_barrier_eV": "The substrate's conduction edge less the Fermi level.", "hole_barrier_eV": "The Fermi level less the substrate's valence edge.", "work_of_separation_J_per_m2": "The energy to part the interface into two relaxed slabs, with the film still strained.", "shortest_distance_across_A": "The shortest distance between an atom of the substrate and one of the film.", "interface_dipole_eV": "How far joining raises the film's levels against the substrate's, from where a common vacuum level puts them.", "standard_errors": "Rough allowances for tied endings, a field in a slab, charge in r²SCAN's bands or a semimetal's gap on the k-mesh. They aren't statistical, and leave out the method's own error."}, "search": ["the learned potential PET-MAD, with D3's dispersion, relaxed 32 placings, and has a work of separation of 2.52 J/m² for this one", "Ga₂O₃ ends, before relaxing and in one cell of its face, in O₂, Ga₂ at 0.3 Å, O₂ at 1.1 Å, Ga₂ at 1.9 Å", "ThNi₂ ends, before relaxing and in one cell of its face, in Ni, Th at 0.4 Å, Ni at 0.9 Å, Ni at 2.6 Å"], "other_endings": [], "bonding": "shortest distance across 1.96 Å (Ni–O, the film's atom first); contacts within 1.17 times their covalent radii and 0.7 Å of both atoms' shortest: Ni–O 1.3 per nm² at 1.96 Å, Th–O 10.1 per nm² at 2.17–2.50 Å, Ni–Ga 7.5 per nm² at 2.32–2.61 Å", "structure": {"cell_A": [[0.0, 5.32, 0.0], [-14.956, 0.0, 0.0], [0.0, 0.0, 43.2]], "symbols": "O O Ga Ga O O Ga Ga O O O O Ga Ga O O Ga Ga O O O O Ga Ga O O Ga Ga O O O O Ga Ga O O Ga Ga O O O O Ga Ga O O Ga Ga O O O O Ga Ga O O Ga Ga O O O O Ga Ga O O Ga Ga O O O O Ga Ga O O Ga Ga O O O O Ga Ga O O Ga Ga O O O O Ga Ga O O Ga Ga O O O O Ga Ga O O Ga Ga O O O O Ga Ga O O Ga Ga O O O O Ga Ga O O Ga Ga O O O O Ga Ga O O Ga Ga O O O O Ga Ga O O Ga Ga O O Ni Th Ni Ni Th Ni Ni Th Ni Ni Th Ni Ni Th Ni Ni Th Ni Ni Th Ni Ni Th Ni Ni Th Ni Ni Th Ni Ni Th Ni Ni Th Ni Ni Th Ni Ni Th Ni Ni Th Ni Ni Th Ni Ni Th Ni Ni Th Ni Ni Th Ni Ni Th Ni", "substrate_atoms": 150, "positions_from_the_learned_potential_A": [[-9.24, 3.52, 6.76], [-8.21, 0.87, 6.76], [-7.65, 2.64, 7.18], [-4.81, 5.3, 7.18], [-5.94, 1.43, 7.75], [-6.52, 4.09, 7.75], [-5.03, 2.93, 8.56], [-7.43, 0.27, 8.56], [-8.26, 2.19, 8.99], [-9.19, 4.85, 8.99], [-6.71, 0.43, 10.35], [-5.75, 3.09, 10.34], [-4.98, 4.99, 10.71], [-7.48, 2.33, 10.72], [-8.46, 3.79, 11.47], [-8.99, 1.13, 11.47], [-7.48, 5.26, 12.24], [-4.99, 2.6, 12.24], [-5.74, 4.5, 12.58], [-6.72, 1.84, 12.58], [-9.21, 2.76, 14.0], [-8.23, 0.1, 14.0], [-7.48, 2.0, 14.34], [-4.99, 4.66, 14.34], [-5.97, 0.81, 15.1], [-6.5, 3.47, 15.1], [-4.99, 2.28, 15.87], [-7.48, 4.94, 15.87], [-8.23, 1.52, 16.21], [-9.21, 4.18, 16.21], [-6.72, 5.1, 17.63], [-5.74, 2.44, 17.63], [-4.99, 4.33, 17.97], [-7.48, 1.67, 17.97], [-8.46, 3.15, 18.74], [-9.01, 0.48, 18.74], [-7.48, 4.64, 19.48], [-5.03, 1.94, 19.48], [-5.75, 3.85, 19.88], [-6.74, 1.2, 19.95], [-9.25, 2.1, 21.25], [-8.2, 4.71, 21.22], [-7.71, 1.12, 21.77], [-4.8, 4.22, 21.43], [-5.93, 0.19, 22.4], [-6.6, 2.63, 23.15], [-4.93, 1.8, 22.87], [-6.04, 4.42, 23.99], [-8.55, 0.89, 23.53], [-9.32, 3.37, 24.62], [-4.25, 3.52, 6.76], [-3.22, 0.87, 6.76], [-2.67, 2.64, 7.18], [-14.78, 5.3, 7.18], [-0.96, 1.43, 7.75], [-1.53, 4.09, 7.75], [-0.04, 2.93, 8.56], [-2.45, 0.27, 8.56], [-3.27, 2.19, 8.99], [-4.2, 4.85, 8.99], [-1.72, 0.43, 10.35], [-0.77, 3.09, 10.34], [-14.95, 4.99, 10.71], [-2.49, 2.33, 10.72], [-3.47, 3.79, 11.47], [-4.01, 1.13, 11.47], [-2.49, 5.26, 12.24], [-0.0, 2.6, 12.24], [-0.76, 4.5, 12.58], [-1.74, 1.84, 12.58], [-4.23, 2.76, 14.0], [-3.25, 0.1, 14.0], [-2.49, 2.0, 14.34], [-0.0, 4.66, 14.34], [-0.98, 0.81, 15.1], [-1.51, 3.47, 15.1], [-0.0, 2.28, 15.87], [-2.49, 4.94, 15.87], [-3.25, 1.52, 16.21], [-4.23, 4.18, 16.21], [-1.74, 5.1, 17.63], [-0.76, 2.44, 17.63], [-0.0, 4.33, 17.97], [-2.49, 1.67, 17.97], [-3.48, 3.15, 18.73], [-4.03, 0.49, 18.73], [-2.46, 4.61, 19.43], [-0.01, 1.95, 19.46], [-0.77, 3.85, 19.89], [-1.71, 1.2, 19.84], [-4.18, 2.14, 21.19], [-3.13, 4.85, 21.18], [-2.4, 1.24, 21.62], [-0.15, 3.84, 21.7], [-1.03, 0.01, 22.67], [-1.58, 2.68, 22.56], [-0.35, 1.53, 23.79], [-2.44, 4.08, 23.69], [-3.44, 0.97, 23.61], [-4.31, 3.66, 23.25], [-14.22, 3.52, 6.76], [-13.19, 0.87, 6.76], [-12.64, 2.64, 7.18], [-9.79, 5.3, 7.18], [-10.93, 1.43, 7.75], [-11.5, 4.09, 7.75], [-10.01, 2.93, 8.56], [-12.42, 0.27, 8.56], [-13.24, 2.19, 8.99], [-14.17, 4.85, 8.99], [-11.7, 0.43, 10.35], [-10.74, 3.09, 10.34], [-9.97, 4.99, 10.71], [-12.47, 2.33, 10.72], [-13.44, 3.79, 11.47], [-13.98, 1.13, 11.47], [-12.46, 5.26, 12.24], [-9.97, 2.6, 12.24], [-10.73, 4.5, 12.58], [-11.71, 1.84, 12.58], [-14.2, 2.76, 14.0], [-13.22, 0.1, 14.0], [-12.46, 2.0, 14.34], [-9.97, 4.66, 14.34], [-10.95, 0.81, 15.1], [-11.48, 3.47, 15.1], [-9.97, 2.28, 15.87], [-12.46, 4.94, 15.87], [-13.22, 1.52, 16.21], [-14.2, 4.18, 16.21], [-11.71, 5.1, 17.63], [-10.73, 2.44, 17.63], [-9.97, 4.33, 17.97], [-12.46, 1.67, 17.97], [-13.44, 3.13, 18.74], [-13.97, 0.46, 18.76], [-12.46, 4.59, 19.46], [-9.97, 1.93, 19.48], [-10.77, 3.79, 19.89], [-11.7, 1.11, 19.89], [-14.27, 2.09, 21.2], [-13.27, 4.71, 21.33], [-12.67, 1.26, 21.5], [-9.78, 3.86, 21.51], [-10.87, 4.85, 22.63], [-11.63, 2.27, 22.68], [-10.42, 1.0, 23.76], [-12.51, 3.96, 22.92], [-13.31, 0.2, 23.92], [-14.19, 3.16, 23.5], [-9.64, 1.02, 36.41], [-10.81, 3.42, 36.44], [-11.91, 0.6, 35.96], [-8.91, 2.94, 34.41], [-9.99, 0.29, 33.7], [-11.04, 2.92, 33.37], [-11.71, 1.52, 31.6], [-9.04, 2.8, 31.14], [-10.11, 0.09, 30.68], [-10.69, 3.87, 29.0], [-11.72, 1.2, 28.64], [-9.11, 2.4, 28.01], [-10.06, 0.92, 26.38], [-7.59, 2.05, 25.26], [-12.15, 0.76, 25.37], [-13.38, 2.35, 36.41], [-14.55, 4.75, 36.44], [-0.69, 1.93, 35.96], [-12.65, 4.27, 34.41], [-13.73, 1.62, 33.7], [-14.78, 4.25, 33.37], [-0.49, 2.85, 31.6], [-12.78, 4.13, 31.14], [-13.85, 1.42, 30.68], [-14.48, 0.29, 28.62], [-0.69, 2.81, 28.65], [-12.97, 3.83, 28.22], [-13.53, 1.93, 26.88], [-10.92, 3.61, 26.07], [-0.74, 1.29, 26.14], [-2.17, 3.68, 36.41], [-3.33, 0.76, 36.44], [-4.43, 3.26, 35.96], [-1.44, 0.28, 34.41], [-2.51, 2.95, 33.7], [-3.56, 0.26, 33.37], [-4.23, 4.18, 31.6], [-1.56, 0.14, 31.14], [-2.63, 2.75, 30.68], [-3.37, 1.28, 29.0], [-4.38, 3.95, 28.47], [-1.74, 5.28, 27.99], [-2.09, 4.01, 26.03], [-14.45, 4.29, 25.5], [-4.41, 3.65, 25.79], [-5.9, 5.01, 36.41], [-7.07, 2.09, 36.44], [-8.17, 4.59, 35.96], [-5.17, 1.61, 34.41], [-6.25, 4.28, 33.7], [-7.3, 1.59, 33.37], [-7.97, 0.19, 31.6], [-5.3, 1.47, 31.14], [-6.37, 4.08, 30.68], [-7.02, 2.62, 28.97], [-8.06, 5.17, 28.39], [-5.49, 1.24, 27.97], [-6.05, 5.21, 26.22], [-3.36, 1.2, 25.82], [-8.21, 4.72, 25.49]], "relaxed_positions_A": [[-9.24, 3.52, 6.76], [-8.21, 0.87, 6.76], [-7.65, 2.64, 7.18], [-4.81, 5.3, 7.18], [-5.94, 1.43, 7.75], [-6.52, 4.09, 7.75], [-5.03, 2.93, 8.56], [-7.43, 0.27, 8.56], [-8.26, 2.19, 8.99], [-9.19, 4.85, 8.99], [-6.71, 0.43, 10.35], [-5.75, 3.09, 10.34], [-4.98, 4.99, 10.71], [-7.48, 2.33, 10.72], [-8.46, 3.79, 11.47], [-8.99, 1.13, 11.47], [-7.48, 5.26, 12.24], [-4.99, 2.6, 12.24], [-5.74, 4.5, 12.58], [-6.72, 1.84, 12.58], [-9.21, 2.76, 14.0], [-8.23, 0.1, 14.0], [-7.48, 2.0, 14.34], [-4.99, 4.66, 14.34], [-5.97, 0.81, 15.1], [-6.5, 3.47, 15.1], [-4.99, 2.28, 15.87], [-7.48, 4.94, 15.87], [-8.23, 1.52, 16.21], [-9.21, 4.18, 16.21], [-6.72, 5.1, 17.63], [-5.74, 2.44, 17.63], [-4.99, 4.33, 17.97], [-7.48, 1.67, 17.97], [-8.45, 3.17, 18.7], [-9.01, 0.5, 18.7], [-7.43, 4.62, 19.49], [-5.03, 1.93, 19.5], [-5.72, 3.82, 19.89], [-6.74, 1.18, 19.9], [-9.28, 2.17, 21.18], [-8.18, 4.79, 21.18], [-7.75, 1.22, 21.73], [-4.84, 3.97, 21.6], [-5.83, -0.19, 22.69], [-6.62, 2.31, 22.82], [-4.95, 1.48, 22.93], [-5.61, 4.29, 24.52], [-8.76, 0.87, 23.37], [-8.93, 3.5, 24.82], [-4.25, 3.52, 6.76], [-3.22, 0.87, 6.76], [-2.67, 2.64, 7.18], [-14.78, 5.3, 7.18], [-0.96, 1.43, 7.75], [-1.53, 4.09, 7.75], [-0.04, 2.93, 8.56], [-2.45, 0.27, 8.56], [-3.27, 2.19, 8.99], [-4.2, 4.85, 8.99], [-1.72, 0.43, 10.35], [-0.77, 3.09, 10.34], [-14.95, 4.99, 10.71], [-2.49, 2.33, 10.72], [-3.47, 3.79, 11.47], [-4.01, 1.13, 11.47], [-2.49, 5.26, 12.24], [0.0, 2.6, 12.24], [-0.76, 4.5, 12.58], [-1.74, 1.84, 12.58], [-4.23, 2.76, 14.0], [-3.25, 0.1, 14.0], [-2.49, 2.0, 14.34], [0.0, 4.66, 14.34], [-0.98, 0.81, 15.1], [-1.51, 3.47, 15.1], [0.0, 2.28, 15.87], [-2.49, 4.94, 15.87], [-3.25, 1.52, 16.21], [-4.23, 4.18, 16.21], [-1.74, 5.1, 17.63], [-0.76, 2.44, 17.63], [0.0, 4.33, 17.97], [-2.49, 1.67, 17.97], [-3.48, 3.14, 18.72], [-4.03, 0.49, 18.7], [-2.51, 4.61, 19.48], [-0.05, 1.96, 19.47], [-0.78, 3.86, 19.86], [-1.76, 1.19, 19.84], [-4.23, 2.07, 21.25], [-3.24, 4.79, 21.2], [-2.43, 1.19, 21.66], [-0.17, 3.92, 21.69], [-0.98, 0.15, 22.5], [-1.65, 2.77, 22.5], [-0.47, 1.71, 23.69], [-2.46, 4.16, 23.78], [-3.3, 0.76, 23.56], [-4.25, 3.3, 23.57], [-14.22, 3.52, 6.76], [-13.19, 0.87, 6.76], [-12.64, 2.64, 7.18], [-9.79, 5.3, 7.18], [-10.93, 1.43, 7.75], [-11.5, 4.09, 7.75], [-10.01, 2.93, 8.56], [-12.42, 0.27, 8.56], [-13.24, 2.19, 8.99], [-14.17, 4.85, 8.99], [-11.7, 0.43, 10.35], [-10.74, 3.09, 10.34], [-9.97, 4.99, 10.71], [-12.47, 2.33, 10.72], [-13.44, 3.79, 11.47], [-13.98, 1.13, 11.47], [-12.46, 5.26, 12.24], [-9.97, 2.6, 12.24], [-10.73, 4.5, 12.58], [-11.71, 1.84, 12.58], [-14.2, 2.76, 14.0], [-13.22, 0.1, 14.0], [-12.46, 2.0, 14.34], [-9.97, 4.66, 14.34], [-10.95, 0.81, 15.1], [-11.48, 3.47, 15.1], [-9.97, 2.28, 15.87], [-12.46, 4.94, 15.87], [-13.22, 1.52, 16.21], [-14.2, 4.18, 16.21], [-11.71, 5.1, 17.63], [-10.73, 2.44, 17.63], [-9.97, 4.33, 17.97], [-12.46, 1.67, 17.97], [-13.44, 3.14, 18.71], [-13.98, 0.47, 18.75], [-12.47, 4.57, 19.47], [-9.97, 1.94, 19.46], [-10.76, 3.84, 19.84], [-11.71, 1.15, 19.82], [-14.28, 2.13, 21.18], [-13.21, 4.71, 21.34], [-12.72, 1.23, 21.39], [-9.74, 3.94, 21.47], [-10.88, 4.73, 22.65], [-11.78, 2.06, 22.71], [-10.56, 0.93, 23.81], [-12.47, 3.78, 22.99], [-12.39, -0.88, 24.78], [-14.29, 3.44, 23.41], [-9.31, 1.21, 36.65], [-10.48, 3.61, 36.68], [-11.58, 0.78, 36.2], [-8.58, 3.13, 34.66], [-9.65, 0.48, 33.94], [-10.7, 3.11, 33.61], [-11.37, 1.7, 31.84], [-8.7, 2.99, 31.38], [-9.78, 0.28, 30.93], [-10.34, 4.12, 29.13], [-11.43, 1.43, 28.84], [-8.67, 2.73, 28.13], [-9.55, 0.83, 26.85], [-7.62, 1.69, 25.02], [-11.7, 0.99, 25.84], [-13.05, 2.54, 36.65], [-14.21, 4.94, 36.68], [-0.36, 2.11, 36.2], [-12.32, 4.46, 34.66], [-13.39, 1.81, 33.94], [-14.44, 4.44, 33.61], [-0.15, 3.03, 31.84], [-12.44, 4.32, 31.38], [-13.52, 1.61, 30.93], [-14.24, 0.33, 29.05], [-0.36, 2.9, 28.81], [-12.67, 4.01, 28.35], [-13.44, 1.97, 27.09], [-10.67, 3.63, 26.11], [-0.54, 1.59, 26.01], [-1.83, 3.87, 36.65], [-3.0, 0.95, 36.68], [-4.1, 3.44, 36.2], [-1.1, 0.47, 34.66], [-2.17, 3.14, 33.94], [-3.22, 0.45, 33.61], [-3.89, 4.36, 31.84], [-1.23, 0.33, 31.38], [-2.3, 2.94, 30.93], [-2.77, 1.4, 29.23], [-3.92, 4.15, 28.62], [-1.37, 5.38, 27.93], [-2.05, 3.97, 26.13], [-14.44, 4.38, 25.64], [-5.83, 3.03, 26.8], [-5.57, 5.2, 36.65], [-6.74, 2.28, 36.68], [-7.84, 4.77, 36.2], [-4.84, 1.8, 34.66], [-5.91, 4.47, 33.94], [-6.96, 1.78, 33.61], [-7.63, 0.37, 31.84], [-4.96, 1.66, 31.38], [-6.04, 4.27, 30.93], [-6.57, 2.86, 29.15], [-7.61, 5.49, 28.71], [-4.89, 1.46, 28.34], [-5.55, 5.53, 26.5], [-3.17, 1.45, 25.82], [-7.64, 4.39, 25.98]], "largest_force_eV_per_A": 0.047}, "notes_on_the_results": {"warnings": ["The Fermi level has reached r²SCAN's own conduction band, whose carriers hold it back, so the barriers are less sure. The edges are read just behind the relaxed atoms.", "The joined cell has rearranged, moving an atom of O in Ga₂O₃ by 2.3 Å and an atom of Ni in ThNi₂ by 2.3 Å, and another search could end elsewhere.", "The crystals have begun to react or mix, and the values include that. These atoms have lost at least half of their shortest bonds to their own crystal, and are bonded to the other: 2 O of Ga₂O₃ (from Ga to Th), 1 Ga of Ga₂O₃ (from O to Ni) and 1 O of Ga₂O₃ (from Ga to Ni)."]}, "run_times": ["structure search with the learned potential PET-MAD and D3 (210 atoms): 926 s on 16 vCPUs (Intel Xeon).", "r²SCAN+rVV10 potentials and edges of a bulk crystal in our DFT code (10 atoms): 5 s on 16 vCPUs (AMD EPYC).", "HSE06 band edges of a bulk crystal in our DFT code (10 atoms): 7 s on 16 vCPUs (AMD EPYC).", "r²SCAN+rVV10 relaxation of a slab in our DFT code, 4 runs (60 to 210 atoms): 151 to 3,829 s each on 16 vCPUs (Intel Xeon).", "r²SCAN+rVV10 single point of a slab in our DFT code, 3 runs (60 to 210 atoms): 55 to 677 s each on 16 vCPUs (Intel Xeon)."]}